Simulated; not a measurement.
{"formula": "Y11Nb3O24", "space_group": "P1", "property": "band gap", "method": {"name": "HSE06, without phonons or spin–orbit coupling, but for the values that name the coupling", "program": "dft"}, "notes": ["HSE06's band edges were sought on its k-mesh, at points where the ground state's bands lie at or near their edges, and where its own levels pointed to a narrower gap. So a place that symmetry doesn't fix is usually taken from those bands, and is only rough.", "Coordinates of k are in the reciprocal axes of the conventional cell."], "structure": {"cell": {"a": 8.298, "b": 8.341, "c": 8.4, "alpha": 70.84, "beta": 72.43, "gamma": 71.55}, "sites": [["Y", "1a", 0, 0, 0], ["Y", "1a", 0.0204, 0.8065, 0.6688], ["Y", "1a", 0.1928, 0.3597, 0.8846], ["Y", "1a", 0.2224, 0.1716, 0.547], ["Y", "1a", 0.3222, 0.9756, 0.2096], ["Y", "1a", 0.4964, 0.4984, 0.4829], ["Y", "1a", 0.5272, 0.3044, 0.1543], ["Y", "1a", 0.6888, 0.8657, 0.3792], ["Y", "1a", 0.715, 0.6658, 0.0452], ["Y", "1a", 0.8331, 0.4644, 0.6923], ["Y", "1a", 0.8868, 0.1964, 0.3512], ["Nb", "1a", 0.1001, 0.5956, 0.2815], ["Nb", "1a", 0.4001, 0.6835, 0.8271], ["Nb", "1a", 0.6059, 0.0815, 0.7666], ["O", "1a", 0.0108, 0.3782, 0.4073], ["O", "1a", 0.034, 0.2408, 0.7827], ["O", "1a", 0.0963, 0.1706, 0.1104], ["O", "1a", 0.1175, 0.0065, 0.4537], ["O", "1a", 0.1865, 0.802, 0.1727], ["O", "1a", 0.2107, 0.8894, 0.7831], ["O", "1a", 0.2713, 0.5255, 0.0262], ["O", "1a", 0.2862, 0.5992, 0.6936], ["O", "1a", 0.3163, 0.4416, 0.3597], ["O", "1a", 0.3969, 0.2278, 0.6747], ["O", "1a", 0.4436, 0.0749, 0.354], ["O", "1a", 0.4725, 0.1635, 0.9811], ["O", "1a", 0.5074, 0.8576, 0.8767], ["O", "1a", 0.5357, 0.7502, 0.2789], ["O", "1a", 0.5816, 0.6678, 0.6145], ["O", "1a", 0.6076, 0.5138, 0.9248], ["O", "1a", 0.6816, 0.417, 0.2542], ["O", "1a", 0.6988, 0.2913, 0.6364], ["O", "1a", 0.7441, 0.9874, 0.5636], ["O", "1a", 0.777, 0.0915, 0.1902], ["O", "1a", 0.8136, 0.9446, 0.8689], ["O", "1a", 0.9042, 0.7136, 0.1715], ["O", "1a", 0.9418, 0.5673, 0.8504], ["O", "1a", 0.9678, 0.6764, 0.486]], "relaxed_in": "r²SCAN", "starting_structure": "a guess, made by putting other elements into another crystal's structure, and relaxing or resizing it with learned potentials"}, "values": {"band_gap_eV": 4.81, "gap_type": "indirect", "valence_top_at": "zone-boundary point k = (0, 0.5, 0.5)", "conduction_bottom_at": "zone-boundary point k = (0.5, 0, 0.5)", "least_direct_gap_eV": 4.88, "least_direct_gap_at": "near k = (0.44, 0, 0.28)", "band_gap_with_spin_orbit_eV": 4.81}, "ground_state": {"method": "r²SCAN", "program": "dft", "energy_above_hull_meV_per_atom": 0, "band_gap_eV": 3.73, "magnetic_order": "none"}, "notes_on_the_results": {"notes": ["Spin–orbit coupling doesn't change the gap in r²SCAN on this structure, and so is taken not to change HSE06's."], "on_the_method": {"known_error": "In our tests on 35 oxides of early transition metals to which it gave over 4 eV, HSE06's gap was always wider than the measured one, mostly an edge of absorption, by 1.0 eV on average."}}, "run_times": {"this_property": ["HSE06 single point with band energies (38 atoms, 12 k-points, bands at 7 k-points): 2.1 min on 16 vCPUs (AMD EPYC).", "r²SCAN+SOC single point with band energies (38 atoms, 3×3×3 k-mesh, with a search for the band edges over many further k-points): 3.4 min on 16 vCPUs (AMD EPYC).", "Together these used 88 vCPU-minutes.", "Of these, the runs added for a study of the band edges with spin–orbit coupling (methods run: r²SCAN+SOC) used 55 vCPU-minutes.", "A calculation may also rest on runs that weren't added for it."]}}